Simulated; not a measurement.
{"formula": "Ge2S3", "space_group": "Pnma", "property": "effective masses", "method": {"name": "r²SCAN+rVV10 without spin–orbit coupling or phonons, as the bare bands' conductivity masses, averaged over each edge's carriers at 300 K", "program": "The DFT code and BoltzTraP2 26.3.1"}, "notes": ["A carrier's mass is the harmonic mean over directions.", "The distance to the next band is the least at one k-point, among the states within 0.1 eV of the edge.", "Coordinates of k are in the reciprocal axes of the conventional cell."], "caution": "Some of these results are doubtful; see the notes after them.", "values": {"electron_mass_mₑ": 0.66, "electron_masses_by_direction_mₑ": {"along b": 0.41, "along c": 0.76, "along a": 1.2}, "electron_density_of_states_mass_mₑ": 2.2, "effective_density_of_conduction_states_at_300_K_per_cm3": 8.3e+19, "conduction_bottom_at": "zone-boundary point k = (0, 0.5, 0.5)", "distance_to_the_next_conduction_band_eV": 0.0, "hole_mass_mₑ": 0.7, "hole_masses_by_direction_mₑ": {"along a": 0.41, "along c": 1.0, "along b": 1.2}, "hole_density_of_states_mass_mₑ": 1.2, "effective_density_of_valence_states_at_300_K_per_cm3": 3.3e+19, "valence_top_at": "near k = (0.17, 0, 0)", "distance_to_the_next_valence_band_eV": 0.11}, "structure": {"cell": {"a": 8.741, "b": 3.472, "c": 13.639}, "sites": [["Ge", "4c", 0.0546, 0.25, 0.1631], ["Ge", "4c", 0.1523, 0.25, 0.5518], ["S", "4c", 0.025, 0.25, 0.3962], ["S", "4c", 0.1759, 0.25, -0.0011], ["S", "4c", 0.2664, 0.25, 0.709]], "relaxed_in": "r²SCAN+rVV10", "starting_structure": "a guess, made by putting other elements into another crystal's structure, and relaxing or resizing it with learned potentials"}, "ground_state": {"method": "r²SCAN+rVV10", "program": "dft", "energy_above_hull_meV_per_atom": 83, "magnetic_order": "none"}, "notes_on_the_results": {"notes": ["Two bands meet at the conduction bottom.", "HSE06 puts the conduction bottom at zone-boundary point k = (0.5, 0, 0.5), so the electrons' masses may differ from these.", "The gap of these bands, 0.53 eV, is well under HSE06's with spin–orbit coupling, 0.99, so their edges may be other states than the real ones, or have other shapes.", "The remaining notes are on the crystal's structure and ground state.", "At its size, the gap in r²SCAN+rVV10 is typically 20 to 40% too narrow, by our tests, and can be under half the real one."], "on_the_method": {"known_error": "These bands' gap is far from HSE06's, which our tests don't cover, and a light band's mass can then be off by a factor of two or more."}}, "run_times": {"this_property": ["r²SCAN+rVV10 single point with band energies, 6 runs (20 atoms, 60 k-points): from 8 s (bands at 36 k-points) to 28 s (bands at 320 k-points) on 16 vCPUs (AMD EPYC), summing to 2.2 min.", "BoltzTraP2, band interpolation and Boltzmann transport (20 atoms, 6 bands, 683 irreducible k-points): 18 s on 4 vCPUs (Intel Xeon).", "Together these used 36 vCPU-minutes."]}}